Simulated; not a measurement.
{"formula": "La17Al4Ge9N33", "space_group": "F-43m", "property": "effective masses", "method": {"name": "r²SCAN without spin–orbit coupling or phonons, as the bare bands' conductivity masses, averaged over each edge's carriers at 300 K", "program": "The DFT code and BoltzTraP2 26.3.1", "known_error": "In our tests against HSE06 with spin–orbit coupling, r²SCAN's mean masses were 8% off for the electrons of 12 semiconductors and 13% off for the holes of nine, which were mostly too light."}, "notes": ["The distance to the next band is the least at one k-point, among the states within 0.1 eV of the edge.", "The remaining notes are on the crystal's structure and ground state.", "The gap in r²SCAN is typically 20 to 30% too narrow, by our tests."], "values": {"electron_mass_mₑ": 1.1, "electron_density_of_states_mass_mₑ": 1.6, "effective_density_of_conduction_states_at_300_K_per_cm3": 5.2e+19, "conduction_bottom_at": "Γ", "distance_to_the_next_conduction_band_eV": 0.0, "hole_mass_mₑ": 1.7, "hole_density_of_states_mass_mₑ": 1.7, "effective_density_of_valence_states_at_300_K_per_cm3": 5.5e+19, "valence_top_at": "Γ", "distance_to_the_next_valence_band_eV": 0.04}, "structure": {"cell": {"a": 15.658}, "sites": [["La", "4a", 0, 0, 0], ["La", "16e", 0.8366, 0.8366, 0.8366], ["La", "24f", 0.2419, 0, 0], ["La", "24g", 0.0428, 0.25, 0.25], ["Al", "16e", 0.4289, 0.4289, 0.4289], ["Ge", "4c", 0.25, 0.25, 0.25], ["Ge", "16e", 0.1153, 0.1153, 0.1153], ["Ge", "16e", 0.6149, 0.6149, 0.6149], ["N", "4b", 0.5, 0.5, 0.5], ["N", "16e", 0.1838, 0.1838, 0.1838], ["N", "16e", 0.682, 0.682, 0.682], ["N", "48h", 0.1393, 0.1393, 0.0029], ["N", "48h", 0.1394, 0.1394, 0.5]], "relaxed_in": "r²SCAN", "starting_structure": "a guess, made by putting other elements into another crystal's structure, and relaxing or resizing it with learned potentials"}, "ground_state": {"method": "r²SCAN", "program": "dft", "energy_above_hull_meV_per_atom": 0, "magnetic_order": "none"}, "notes_on_the_results": {"notes": ["Two bands meet at the conduction bottom, to within 5 meV."]}, "run_times": {"this_property": ["r²SCAN single point with band energies, 5 runs (63 atoms, 2×2×2 k-mesh): from 22 s (bands at 8 k-points) to 10 min (bands at 320 k-points) on 16 vCPUs (AMD EPYC), summing to 24 min.", "BoltzTraP2, band interpolation and Boltzmann transport (63 atoms, 21 bands, 111 irreducible k-points): 5 s on 4 vCPUs (AMD EPYC).", "Together these used 6.4 vCPU-hours."]}}